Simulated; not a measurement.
{"series": "incorporation of an adatom, as the top layers change (dopant: S; crystal: Si; face: (001)-2×1; cover: none)", "what_changes": "the top layers", "about": "These values are gathered from the members' own records, and the series may have further members that aren't given here. A pair of members is compared in the methods that have both. The methods disagree on it if two put it in opposite orders, each by more than any stated margin, and it's otherwise too close to tell if one is within that margin. Signs are counted likewise. A percentage is null where the mean size is within the margin. Agreement between methods doesn't show that they're right.", "quantities": [{"quantity": "the incorporation energy, in eV", "methods_and_checks": ["Plane-wave PAW DFT on slabs in the DFT code, with no zero-point terms. A learned potential proposed the structures, r²SCAN+rVV10 converged them, and any other method is a single point on those. This sort of energy hasn't been checked against measurements. RPBE has no dispersion term, so can put a state that dispersion binds, as it does a large adsorbed molecule, far too high. The methods' agreement is therefore also counted without it."], "members": [{"member": "the crystal's own", "r²SCAN+rVV10": 0.56, "HSE06-D3(BJ)": 0.63, "rev-vdW-DF2": 0.42, "RPBE": 0.54}, {"member": "with its top layer of As", "note": "Its own record lists a doubt.", "r²SCAN+rVV10": 0.61, "HSE06-D3(BJ)": 0.66, "rev-vdW-DF2": 0.5, "RPBE": 0.55, "ωB97M-V": 0.74}, {"member": "with its top layer of Sb", "r²SCAN+rVV10": 0.21, "HSE06-D3(BJ)": 0.25, "rev-vdW-DF2": 0.12, "RPBE": 0.14, "ωB97M-V": 0.2}], "agreement": {"margin": 0.03, "all methods but RPBE": {"on_each_member's_sign": {"agree": 3, "disagree": 0}, "on_each_pair's_order": {"agree": 2, "disagree": 0, "too_close_to_tell": 1}}, "all methods": {"on_each_member's_sign": {"agree": 3, "disagree": 0}, "on_each_pair's_order": {"agree": 2, "disagree": 0, "too_close_to_tell": 1}}, "HSE06-D3(BJ) against r²SCAN+rVV10": {"on_each_member's_sign": {"agree": 3, "disagree": 0}, "on_each_pair's_order": {"agree": 2, "disagree": 0, "too_close_to_tell": 1}, "mean_difference": 0.0533, "mean_absolute_difference_as_percent_of_the_mean_size": 11.6, "mean_absolute_difference_in_changes_between_members_as_percent_of_their_mean_size": 7.5}, "rev-vdW-DF2 against r²SCAN+rVV10": {"on_each_member's_sign": {"agree": 3, "disagree": 0}, "on_each_pair's_order": {"agree": 3, "disagree": 0}, "mean_difference": -0.113, "mean_absolute_difference_as_percent_of_the_mean_size": 24.6, "mean_absolute_difference_in_changes_between_members_as_percent_of_their_mean_size": 12.5}, "ωB97M-V against r²SCAN+rVV10": {"on_each_member's_sign": {"agree": 2, "disagree": 0}, "on_each_pair's_order": {"agree": 1, "disagree": 0}, "mean_difference": 0.06, "mean_absolute_difference_as_percent_of_the_mean_size": 17.1, "mean_absolute_difference_in_changes_between_members_as_percent_of_their_mean_size": 35.0}, "RPBE against r²SCAN+rVV10": {"on_each_member's_sign": {"agree": 3, "disagree": 0}, "on_each_pair's_order": {"agree": 2, "disagree": 0, "too_close_to_tell": 1}, "mean_difference": -0.05, "mean_absolute_difference_as_percent_of_the_mean_size": 10.9, "mean_absolute_difference_in_changes_between_members_as_percent_of_their_mean_size": 12.5}}}]}